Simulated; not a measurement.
{"formula": "MnSb3", "space_group": "Pnma", "property": "plasma frequency and Fermi velocity", "method": {"name": "r²SCAN", "program": "The DFT code and BoltzTraP2 26.3.1", "known_error": "In our tests on 28 metals, its plasma frequencies missed the measured ones by 13% in the median and were mostly too high, most of all in the magnets Fe and FeSn, at 1.7 and 2.6 times the measured."}, "notes": ["BoltzTraP2 interpolated the bands from 1488 irreducible k-points. The sums over the Fermi surface are at 300 K, without spin–orbit coupling. The plasma frequency is Drude's, unscreened. All electrons are taken to have one mean free path λ, which isn't calculated. Correlations that make electrons heavier are left out.", "These are the figures of the magnetic order that is given, and can change much with that order.", "The remaining notes are on the crystal's structure and ground state.", "r²SCAN can give a metal moments that are too large, or that the real one lacks, and can choose the wrong order."], "caution": "The crystal's structure or ground state is in some doubt; see the notes after the results.", "values": {"plasma_frequency_eV": 2.63, "rms_fermi_velocity_1e5_m_per_s": 4.56, "resistivity_times_mean_free_path_1e-16_ohm_m2": 34.7, "lowest_plasma_frequency_eV": 2.33, "highest_plasma_frequency_eV": 3.0, "resistivity_times_mean_free_path_along_best_axis_1e-16_ohm_m2": 27.6, "resistivity_times_mean_free_path_along_worst_axis_1e-16_ohm_m2": 46.2, "spin_polarisation_of_current_percent": 48}, "structure": {"cell": {"a": 18.327, "b": 4.245, "c": 5.692}, "sites": [["Mn", "4c", 0.1622, 0.25, 0.1799], ["Sb", "4c", 0.0188, 0.25, 0.3371], ["Sb", "4c", 0.2967, 0.25, 0.9666], ["Sb", "4c", 0.3797, 0.25, 0.3968]], "relaxed_in": "r²SCAN", "starting_structure": "a guess, made by putting other elements into a known structure and scaling its cell"}, "ground_state": {"method": "r²SCAN", "program": "dft", "energy_above_hull_meV_per_atom": 79, "magnetic_order": "ferromagnetic"}, "notes_on_the_results": {"notes": ["The plasma frequency is 3.00 eV along b, 2.52 along c and 2.33 along a, with a root mean square of 2.63.", "The resistivity times λ is 27.6 × 10⁻¹⁶ Ω m² along b, 35.1 along c and 46.2 along a, with a harmonic mean of 34.7.", "The mean plasma frequency is 2.26 eV for the majority spin and 1.35 eV for the minority spin, which add in squares. In these sums the two spins have 0.21 and 0.14 states per eV and atom, with root-mean-square velocities of 5.02 and 3.73 × 10⁵ m/s. With one relaxation time, the current's spin polarisation is 48%, in favour of the majority spin.", "The remaining notes are on the crystal's structure and ground state.", "The crystal's relaxation moved far from the starting structure.", "Another structure of this formula, one built by analogy with a form of FeSb₃, in space group Im-3, lies 24 meV per atom below the crystal."]}, "run_times": {"this_property": ["r²SCAN single point with band energies, 13 runs (16 atoms, 256 k-points, spin-polarised): from 55 s (bands at 44 k-points) to 3.2 min (bands at 320 k-points) on 16 vCPUs (Intel Xeon), summing to 30 min.", "BoltzTraP2, band interpolation and Boltzmann transport, 5 runs (16 atoms): from 6 s (17 bands, 44 irreducible k-points) to 26 s (18 bands, 1,488 irreducible k-points) on 4 vCPUs (AMD EPYC), summing to 50 s.", "Together these used 8.1 vCPU-hours."]}}